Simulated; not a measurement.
{"series": "Wet etching by HO₂⁻, as an oxidant, with 3 further water molecules: Si(OH)–GeH₃, with SiH₃ or GeH₃ on the centre", "what_changes": "the number of GeH₃ groups on the centre", "about": "These values are gathered from the members' own records, and the series may have further members that aren't given here. A pair of members is compared in the methods that have both. The methods disagree on it if two put it in opposite orders, each by more than any stated margin, and it's otherwise too close to tell if one is within that margin. Signs are counted likewise. A percentage is null where the mean size is within the margin. Agreement between methods doesn't show that they're right.", "quantities": [{"quantity": "the free-energy barrier at 25 °C, in kJ/mol, as the largest rise from the separate reactants, their complex or an intermediate", "methods_and_checks": ["Each cluster is a free molecule, whose name gives the bond that breaks after a dash, or as atoms 1 and 2 of its SMILES, and one step's rate isn't a film's etch rate. The functionals' values are def2-TZVPD single points by PySCF 2.15.1, in SMD water unless another continuum is named, on B3LYP-D4's structures, which a learned potential proposed, and with B3LYP-D4's vibrations. Any CCSD(T) is Psi4 1.11's DLPNO, with MP2's correction to the basis limit and ωB97M-V's solvation. The separate reactants are the cluster alone, and the etchant with its waters, each at 1 mol/L but for water, which is pure. Every method's barrier is along the path whose top is the lowest found by ωB97M-V, though it may start from a minimum beside that path, and every method's highest free energy is on that same path, which needn't be the lowest by the other methods. These calculations missed their check against measurements. ωB97M-V's barriers are 13 kJ/mol (17%) off on average for molecules in water, and order 49 of 53 clearly different pairs rightly, but its differences are about as far off as the measured ones are large. Against films' etch rates it's 27 kJ/mol (30%) off for Si, Ge and their compounds, and 44 (54%) too low for metals' oxides. It orders only 24 of 35 clear pairs of films rightly, and wrongly makes nitride faster than silica in dilute HF, and Ge slower than Si in H₂O₂.", "In our oxidations by peroxides, ωB97M-V is on average 14 kJ/mol (about 12% of the barrier) above CCSD(T) at 100 highest saddles whose O–O is over 1.7 Å, by up to 49, but on average level with it at 292 shorter ones. So a barrier with a long O–O is probably too high, and its choice between two mechanisms with unlike O–O lengths is unreliable.", "The products' complex is the lowest oxidised form that was found, which may lie further steps beyond the last saddle."], "members": [{"member": "Si(GeH₃)(SiH₃)(OH)–GeH₃", "note": "Oxidation in several steps.", "ωB97M-V": 32.1, "PBE0-D3(BJ)": 42.8, "r²SCAN-D4": 38.3, "LC-ωPBE-D3(BJ)": 59.0, "ωB97M-V in C-PCM": 31.1}, {"member": "Si(GeH₃)₂(OH)–GeH₃", "note": "Oxidation in several steps.", "ωB97M-V": 36.9, "PBE0-D3(BJ)": 47.4, "r²SCAN-D4": 42.4, "LC-ωPBE-D3(BJ)": 57.9, "ωB97M-V in C-PCM": 34.1}], "agreement": {"margin": 4.0, "all methods": {"on_each_member's_sign": {"agree": 2, "disagree": 0}, "on_each_pair's_order": {"agree": 0, "disagree": 0, "too_close_to_tell": 1}}, "PBE0-D3(BJ) against ωB97M-V": {"on_each_member's_sign": {"agree": 2, "disagree": 0}, "on_each_pair's_order": {"agree": 1, "disagree": 0}, "mean_difference": 10.6, "mean_absolute_difference_as_percent_of_the_mean_size": 30.7, "mean_absolute_difference_in_changes_between_members_as_percent_of_their_mean_size": 4.2}, "r²SCAN-D4 against ωB97M-V": {"on_each_member's_sign": {"agree": 2, "disagree": 0}, "on_each_pair's_order": {"agree": 1, "disagree": 0}, "mean_difference": 5.85, "mean_absolute_difference_as_percent_of_the_mean_size": 17.0, "mean_absolute_difference_in_changes_between_members_as_percent_of_their_mean_size": 14.6}, "LC-ωPBE-D3(BJ) against ωB97M-V": {"on_each_member's_sign": {"agree": 2, "disagree": 0}, "on_each_pair's_order": {"agree": 0, "disagree": 0, "too_close_to_tell": 1}, "mean_difference": 23.9, "mean_absolute_difference_as_percent_of_the_mean_size": 69.4, "mean_absolute_difference_in_changes_between_members_as_percent_of_their_mean_size": 122.9}, "ωB97M-V in C-PCM against ωB97M-V": {"on_each_member's_sign": {"agree": 2, "disagree": 0}, "on_each_pair's_order": {"agree": 0, "disagree": 0, "too_close_to_tell": 1}, "mean_difference": -1.9, "mean_absolute_difference_as_percent_of_the_mean_size": 5.5, "mean_absolute_difference_in_changes_between_members_as_percent_of_their_mean_size": 37.5}}}, {"quantity": "the path's highest free energy above the separate reactants at 25 °C, in kJ/mol", "methods_and_checks": ["Each cluster is a free molecule, whose name gives the bond that breaks after a dash, or as atoms 1 and 2 of its SMILES, and one step's rate isn't a film's etch rate. The functionals' values are def2-TZVPD single points by PySCF 2.15.1, in SMD water unless another continuum is named, on B3LYP-D4's structures, which a learned potential proposed, and with B3LYP-D4's vibrations. Any CCSD(T) is Psi4 1.11's DLPNO, with MP2's correction to the basis limit and ωB97M-V's solvation. The separate reactants are the cluster alone, and the etchant with its waters, each at 1 mol/L but for water, which is pure. Every method's barrier is along the path whose top is the lowest found by ωB97M-V, though it may start from a minimum beside that path, and every method's highest free energy is on that same path, which needn't be the lowest by the other methods. These calculations missed their check against measurements. ωB97M-V's barriers are 13 kJ/mol (17%) off on average for molecules in water, and order 49 of 53 clearly different pairs rightly, but its differences are about as far off as the measured ones are large. Against films' etch rates it's 27 kJ/mol (30%) off for Si, Ge and their compounds, and 44 (54%) too low for metals' oxides. It orders only 24 of 35 clear pairs of films rightly, and wrongly makes nitride faster than silica in dilute HF, and Ge slower than Si in H₂O₂.", "In our oxidations by peroxides, ωB97M-V is on average 14 kJ/mol (about 12% of the barrier) above CCSD(T) at 100 highest saddles whose O–O is over 1.7 Å, by up to 49, but on average level with it at 292 shorter ones. So a barrier with a long O–O is probably too high, and its choice between two mechanisms with unlike O–O lengths is unreliable.", "The products' complex is the lowest oxidised form that was found, which may lie further steps beyond the last saddle."], "members": [{"member": "Si(GeH₃)(SiH₃)(OH)–GeH₃", "ωB97M-V": 31.5, "PBE0-D3(BJ)": 37.7, "r²SCAN-D4": 30.2, "LC-ωPBE-D3(BJ)": 59.0, "ωB97M-V in C-PCM": 23.9}, {"member": "Si(GeH₃)₂(OH)–GeH₃", "ωB97M-V": 35.1, "PBE0-D3(BJ)": 41.0, "r²SCAN-D4": 33.3, "LC-ωPBE-D3(BJ)": 57.9, "ωB97M-V in C-PCM": 26.4}], "agreement": {"margin": 4.0, "all methods": {"on_each_member's_sign": {"agree": 2, "disagree": 0}, "on_each_pair's_order": {"agree": 0, "disagree": 0, "too_close_to_tell": 1}}, "PBE0-D3(BJ) against ωB97M-V": {"on_each_member's_sign": {"agree": 2, "disagree": 0}, "on_each_pair's_order": {"agree": 0, "disagree": 0, "too_close_to_tell": 1}, "mean_difference": 6.05, "mean_absolute_difference_as_percent_of_the_mean_size": 18.2, "mean_absolute_difference_in_changes_between_members_as_percent_of_their_mean_size": null}, "r²SCAN-D4 against ωB97M-V": {"on_each_member's_sign": {"agree": 2, "disagree": 0}, "on_each_pair's_order": {"agree": 0, "disagree": 0, "too_close_to_tell": 1}, "mean_difference": -1.55, "mean_absolute_difference_as_percent_of_the_mean_size": 4.7, "mean_absolute_difference_in_changes_between_members_as_percent_of_their_mean_size": null}, "LC-ωPBE-D3(BJ) against ωB97M-V": {"on_each_member's_sign": {"agree": 2, "disagree": 0}, "on_each_pair's_order": {"agree": 0, "disagree": 0, "too_close_to_tell": 1}, "mean_difference": 25.1, "mean_absolute_difference_as_percent_of_the_mean_size": 75.5, "mean_absolute_difference_in_changes_between_members_as_percent_of_their_mean_size": null}, "ωB97M-V in C-PCM against ωB97M-V": {"on_each_member's_sign": {"agree": 2, "disagree": 0}, "on_each_pair's_order": {"agree": 0, "disagree": 0, "too_close_to_tell": 1}, "mean_difference": -8.15, "mean_absolute_difference_as_percent_of_the_mean_size": 24.5, "mean_absolute_difference_in_changes_between_members_as_percent_of_their_mean_size": null}}}]}